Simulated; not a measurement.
{"formula": "FrZn2F6", "space_group": "P-31m", "property": "band gap", "method": {"name": "HSE06, without phonons or spin–orbit coupling", "program": "The DFT code, with its own PAW data", "known_error": "We have no test on such magnets, and in our tests on 44 magnetic insulators of 3d metals HSE06 missed the measured gap by 0.7 eV on average."}, "notes": ["HSE06 with spin–orbit coupling isn't set up here for magnets.", "Spin–orbit coupling, which is left out, may change this gap.", "The remaining notes are on the crystal's structure and ground state.", "Nearly all the compounds of Fr from which the hull is built are copies of like elements' compounds, so a missing competing phase is likelier than usual.", "Without a U, r²SCAN can turn an insulating oxide or halide with moments into a metal.", "r²SCAN can give a metal moments that are too large, or that the real one lacks, and can choose the wrong order."], "caution": "The crystal's structure or ground state is in some doubt; see the notes after the results.", "structure": {"cell": {"a": 5.318, "c": 6.684}, "sites": [["Fr", "1a", 0, 0, 0], ["Zn", "2d", "1/3", "2/3", 0.5], ["F", "6k", 0.3956, 0, 0.3329]], "relaxed_in": "r²SCAN", "starting_structure": "a guess, made by putting other elements into another crystal's structure, with its cell estimated from like compounds, by learned potentials and a fit to DFT's volumes"}, "values": {"band_gap_eV": 0.44, "gap_type": null, "least_direct_gap_eV": null, "band_gap_with_spin_orbit_eV": null, "sizes_of_the_largest_moments_within_atomic_spheres_μB": {"F": 0.2, "Zn": 0.14}}, "ground_state": {"method": "r²SCAN", "program": "dft", "energy_above_hull_meV_per_atom": 21, "band_gap_eV": 0.0, "band_gap_with_spin_orbit_eV": 0.0, "magnetic_order": "ferromagnetic", "kind_of_order_is_decided_in_this_method": false}, "notes_on_the_results": {"notes": ["By itself the majority spin has a gap of 7.56 eV, and the minority spin one of 0.44.", "The band edges were sought over the whole zone, but the least direct gap wasn't.", "HSE06's state is the lowest that the DFT code found in a search among other orbitals, spin states and valences, in the ground state's cell and magnetic order.", "It lies 5.9 meV per atom below the state that HSE06 reaches without a search, which has no gap.", "Its electrons have less symmetry than the structure, which wasn't relaxed in that state.", "A distortion would probably widen the gap.", "The search can miss a lower state, and doesn't try orders of the charges or orbitals that need a larger cell.", "The gap is from a k-mesh of 100 points, and changes by under 1% on one of 294.", "The remaining notes are on the crystal's structure and ground state.", "The magnetic order is undecided, since the lowest states are too close to rank with confidence.", "The Zn ions lie on a symmetry axis and, by a rough count from the net moment, may have their d level partly filled. Uniform strains that split it led to no clearly lower state, but no run started from a Jahn–Teller distortion that alternates from ion to ion. So r²SCAN could have missed a gap that needs such a distortion, or an order of the orbitals or charges."]}, "run_times": {"this_property": ["HSE06 single point (9 atoms, 100 k-points, spin-polarised): 16 s on 16 vCPUs (Intel Xeon).", "HSE06 search for a lower state of the electrons (9 atoms, 100 k-points, spin-polarised): 2.5 min on 16 vCPUs (Intel Xeon).", "HSE06 single point with a search for the band edges (9 atoms, 100 k-points, spin-polarised): 26 s on 16 vCPUs (Intel Xeon).", "HSE06 single point with a search for the band edges, on a denser k-mesh (9 atoms, 294 k-points, spin-polarised): 67 s on 16 vCPUs (Intel Xeon).", "Together these used 68 vCPU-minutes."]}}